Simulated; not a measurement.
{"material": "Pm-3m TiRu(110) on Pm-3m Sr₃BiN(110)", "family": "metals on semiconductors and insulators", "design": {"substrate": "Sr3BiN", "film": "TiRu", "fit": 1}, "method": "One abrupt interface between two stoichiometric slabs in vacuum, at 0 K, with the film strained to the substrate. Indices are on the axes of each space group's standard setting. Each crystal was relaxed beforehand in r²SCAN+rVV10 in VASP. The learned potential PET-MAD ranked its faces and endings, and with D3 chose the arrangement, and but for magnetic metals and some other magnets set the film's thinning and inner displacements and each slab's far face, which DFT holds as they are. r²SCAN+rVV10 in our DFT code (PAW, 480 eV, dipole correction) relaxed up to 6 Å on each side of the interface, and the same atoms of each slab alone, for up to three pairs of endings. The values are those of the pair with the highest work of separation less the cost of its two cuts, which is the potential's less what the bare slabs gain in DFT. Band edges are those of the unstrained bulk crystals in HSE06, plus any spin–orbit shift, lined up by the atoms' potentials in each slab's middle, and followed to the interface along any field there. The spin–orbit shifts of Sr₃BiN are HSE06's own, on that build. They're how far the whole zone's edges move, against the mean potential, when the coupling is turned on.", "check_against_measurements": {"summary": "The barriers were compared with published measurements on 249 pairs, whatever face was measured and with a pair's two barriers related by its measured gap, and were 0.45 eV off for electrons and 0.53 for holes (root mean square), with the largest misses on wide gaps. Their differences between two substrates under one metal beat predicting none, though for electrons only narrowly without the gaps of over 5 eV, but those between two metals on one substrate didn't: they were 0.44 eV off against 0.38, though 70% of those measured at 0.2 eV or more had the right sign. The works were compared with those of 62 pairs, mostly from liquid drops on ceramics or glass and then raised by 28% (the median by which the solid metals' calculated surface energies exceed their liquids' measured surface tensions), and were 0.76 J/m² too high on average, most of all on nitrides, SiC and diamond, and their differences were worse than predicting none (1.04 against 0.54 J/m²). The dipole is unchecked. Where two metals' barriers were calculated to differ by 0.65 eV or more, the measured difference was typically a third of that, so a ranking of metals is the calculation's, and may not hold in real contacts. The 25 electron barriers that were calculated at 0.6 eV or less, with 1.5 eV or more for holes, were 0.5 eV too low on average. About a fifth of the library was added after this comparison: most of its magnets, ordered alloys and semimetals, every crystal of over 24 atoms, and those with Pr, Nd or a noble gas. Eleven electron barriers with those metals, seven of them Cr's, were then 0.77 eV off, or 0.43 without Cr on BN, which was 2.2 eV too low. Three more were stopped unfinished.", "properties": {"electron barrier": {"bar": "missed, with an error in a change of substrate of 0.63 eV, against a bar of 0.40 and 1.31 for predicting no change", "least_change_taken_as_resolved": "0.65 eV"}, "hole barrier": {"bar": "missed, with an error in a change of substrate of 0.80 eV, against a bar of 0.40 and 1.71 for predicting no change", "least_change_taken_as_resolved": "0.8 eV"}}, "failed": {"a barrier's change between two metals on one substrate": "an error of 0.44 eV, against a bar of 0.40 and 0.38 for predicting no change", "work of separation": "an error in a change of 1.04 J/m², against a bar of 0.45 and 0.54 for predicting no change"}}, "known_limit": "Against measurements of liquid metals on crystals with a gap, this method's works of separation did worse than predicting no change. They are those of ideal, clean faces, and can be many times the measured ones, above all on diamond, SiC and nitrides.", "warnings": ["Nothing tests how far the two crystals would react in time, or whether this interface could be grown. Other faces, endings or oxygen contents can give very different values."], "caution": "Some of these results are doubtful; see the notes after them.", "substrate": {"formula": "Sr3BiN", "space_group": "Pm-3m", "lattice_lengths_A": [5.209, 5.209, 5.209], "face": "(110)", "cells_in_the_ending": 1, "outer_planes_before_relaxing": "Sr, SrBiN at 1.8 Å (the cut goes through a plane of Sr₂, and leaves it partly filled, with Sr)", "on_the_relaxed_bare_face": "each element's outermost atom lies at a depth of 0.0 Å for Sr, 1.4 Å for N and 1.5 Å for Bi", "hse06_gap_eV": 0.58, "r2scan_rvv10_gap_without_spin_orbit_coupling_eV": 0.55, "spin_orbit_coupling_included": true, "bare_ionisation_energy_eV": 1.78, "bare_electron_affinity_eV": 1.21}, "film": {"formula": "TiRu", "space_group": "Pm-3m", "lattice_lengths_A": [3.064, 3.064, 3.064], "face": "(110)", "cells_in_the_ending": 1, "outer_planes_before_relaxing": "TiRu, TiRu at 2.2 Å", "on_the_relaxed_bare_face": "each element's outermost atom lies at a depth of 0.0 Å for Ti and 0.2 Å for Ru", "note": "The lattice lengths are the unstrained crystal's, and the bare levels the strained film's.", "bare_work_function_eV": 4.69}, "fit": "3 cells of TiRu(110) on 1 of Sr₃BiN(110), with [1-11] along [001], in 38.4 Å² and 66 atoms; the film is strained by −1.8% and −1.8% in the plane and +1.4% along its normal", "values": {"electron_barrier_eV": null, "hole_barrier_eV": null, "work_of_separation_J_per_m2": 1.1, "shortest_distance_across_A": 2.9, "interface_dipole_eV": null}, "standard_errors": {"electron_barrier_eV": null, "hole_barrier_eV": null, "interface_dipole_eV": null}, "definitions": {"electron_barrier_eV": "The substrate's conduction edge less the Fermi level.", "hole_barrier_eV": "The Fermi level less the substrate's valence edge.", "work_of_separation_J_per_m2": "The energy to part the interface into two relaxed slabs, with the film still strained.", "shortest_distance_across_A": "The shortest distance between an atom of the substrate and one of the film.", "interface_dipole_eV": "How far joining raises the film's levels against the substrate's, from where a common vacuum level puts them.", "standard_errors": "Rough allowances for tied endings, a field in a slab, charge in r²SCAN's bands or a semimetal's gap on the k-mesh. They aren't statistical, and leave out the method's own error."}, "search": ["the learned potential PET-MAD, with D3's dispersion, relaxed 32 placings, and has a work of separation of 1.29 J/m² for this one", "Sr₃BiN ends, before relaxing and in one cell of its face, in Sr, SrBiN at 1.8 Å (the cut goes through a plane of Sr₂, and leaves it partly filled, with Sr)", "TiRu ends, before relaxing and in one cell of its face, in TiRu, TiRu at 2.2 Å"], "other_endings": [], "bonding": "shortest distance across 2.90 Å (Ru–Sr, the film's atom first); contacts within 1.17 times their covalent radii and 0.7 Å of both atoms' shortest: Ru–Sr 7.8 per nm² at 2.90–3.54 Å, Ti–Sr 7.8 per nm² at 3.32–4.01 Å", "structure": {"cell_A": [[5.209, 0.0, 0.0], [0.0, 7.367, 0.0], [0.0, 0.0, 48.0]], "symbols": "Sr Sr Bi N Sr Sr Sr Bi N Sr Sr Sr Bi N Sr Sr Sr Bi N Sr Sr Sr Bi N Sr Sr Sr Bi N Sr Ti Ru Ti Ru Ti Ru Ti Ru Ti Ru Ti Ru Ti Ru Ti Ru Ti Ru Ti Ru Ti Ru Ti Ru Ti Ru Ti Ru Ti Ru Ti Ru Ti Ru Ti Ru", "substrate_atoms": 30, "positions_from_the_learned_potential_A": [[2.6, 2.09, 6.72], [0.0, 7.15, 8.04], [0.0, 3.57, 8.25], [2.6, 0.22, 8.11], [2.61, 5.4, 9.78], [2.61, 1.71, 10.12], [0.0, 3.68, 11.8], [0.0, 0.0, 11.8], [2.6, 3.68, 11.8], [2.6, 1.84, 13.64], [2.6, 5.53, 13.64], [0.0, 0.0, 15.49], [0.0, 3.68, 15.49], [2.6, 0.0, 15.49], [2.6, 5.53, 17.33], [2.6, 1.84, 17.33], [0.0, 3.68, 19.17], [0.0, 0.0, 19.17], [2.6, 3.68, 19.17], [2.6, 1.84, 21.01], [2.6, 5.53, 21.01], [5.21, 0.04, 22.86], [5.21, 3.65, 22.77], [2.6, 7.35, 22.79], [2.61, 5.33, 24.53], [2.59, 1.81, 24.9], [5.2, 3.37, 27.12], [5.18, 7.35, 26.32], [2.6, 3.81, 26.5], [2.55, 5.94, 27.73], [4.42, 1.93, 41.28], [3.55, 4.38, 41.11], [2.68, 3.15, 39.11], [0.07, 3.15, 39.04], [4.41, 1.92, 36.88], [3.55, 4.38, 36.85], [2.68, 3.14, 34.69], [0.08, 3.14, 34.7], [4.4, 1.93, 32.42], [3.56, 4.37, 32.52], [2.68, 3.16, 30.1], [0.07, 3.16, 30.4], [0.94, 4.38, 41.28], [0.08, 6.83, 41.11], [4.42, 5.61, 39.11], [1.81, 5.6, 39.04], [0.94, 4.38, 36.88], [0.07, 6.83, 36.85], [4.41, 5.6, 34.69], [1.81, 5.6, 34.7], [0.97, 4.35, 32.48], [0.06, 6.84, 32.51], [4.46, 5.58, 30.4], [1.83, 5.58, 30.52], [2.68, 6.84, 41.28], [1.81, 1.92, 41.11], [0.94, 0.7, 39.11], [3.55, 0.69, 39.04], [2.68, 6.83, 36.88], [1.81, 1.92, 36.85], [0.93, 0.7, 34.69], [3.54, 0.7, 34.7], [2.66, 6.86, 32.46], [1.8, 1.92, 32.47], [0.88, 0.73, 30.16], [3.52, 0.7, 30.41]], "relaxed_positions_A": [[2.6, 2.09, 6.72], [0.0, 7.15, 8.04], [0.0, 3.57, 8.25], [2.6, 0.22, 8.11], [2.61, 5.4, 9.78], [2.61, 1.71, 10.12], [0.0, 3.68, 11.8], [0.0, 0.0, 11.8], [2.6, 3.68, 11.8], [2.6, 1.84, 13.64], [2.6, 5.53, 13.64], [0.0, 0.0, 15.49], [0.0, 3.68, 15.49], [2.6, 0.0, 15.49], [2.6, 5.53, 17.33], [2.6, 1.84, 17.33], [0.0, 3.68, 19.17], [0.0, 0.0, 19.17], [2.6, 3.68, 19.17], [2.6, 1.84, 21.01], [2.6, 5.53, 21.01], [5.2, 0.05, 22.86], [5.2, 3.65, 22.79], [2.59, 7.36, 22.85], [2.61, 5.34, 24.51], [2.58, 1.8, 24.91], [5.19, 3.42, 27.08], [5.15, 7.38, 26.41], [2.59, 3.85, 26.51], [2.52, 5.96, 27.72], [4.43, 1.91, 41.29], [3.57, 4.36, 41.11], [2.69, 3.14, 39.11], [0.09, 3.13, 39.05], [4.43, 1.9, 36.88], [3.56, 4.36, 36.86], [2.7, 3.12, 34.68], [0.09, 3.13, 34.7], [4.42, 1.91, 32.43], [3.58, 4.35, 32.54], [2.71, 3.15, 30.08], [0.1, 3.15, 30.42], [0.96, 4.36, 41.29], [0.09, 6.81, 41.11], [4.43, 5.59, 39.11], [1.83, 5.59, 39.05], [0.96, 4.36, 36.88], [0.09, 6.81, 36.86], [4.43, 5.59, 34.67], [1.83, 5.59, 34.7], [0.99, 4.34, 32.48], [0.08, 6.83, 32.52], [4.46, 5.57, 30.38], [1.84, 5.56, 30.51], [2.7, 6.82, 41.29], [1.83, 1.9, 41.11], [0.96, 0.68, 39.11], [3.56, 0.67, 39.05], [2.69, 6.81, 36.88], [1.83, 1.9, 36.86], [0.95, 0.68, 34.67], [3.56, 0.68, 34.7], [2.68, 6.84, 32.48], [1.83, 1.9, 32.5], [0.93, 0.72, 30.16], [3.53, 0.69, 30.39]], "largest_force_eV_per_A": 0.016}, "notes_on_the_results": {"warnings": ["Sr₃BiN's bare levels, and so the dipole, are those of its partly filled plane, and may be far from a real surface's. So may the line-up, where the crystals hardly bond.", "The Fermi level has reached r²SCAN's own valence band, whose carriers hold it back, so the barriers are less sure. The edges are read just behind the relaxed atoms.", "The comparison with measurements had no search of the whole zone, and took every spin–orbit shift from r²SCAN, so it doesn't test how the edges of Sr₃BiN are found here."], "why_null": "Values of electron_barrier_eV, hole_barrier_eV and interface_dipole_eV that aren't known to be sound are left out."}, "run_times": ["structure search with the learned potential PET-MAD and D3 (66 atoms): 111 s on 16 vCPUs (AMD EPYC).", "r²SCAN+rVV10 potentials and edges of a bulk crystal in our DFT code (5 atoms): 5 s on 16 vCPUs (AMD EPYC).", "HSE06 band edges of a bulk crystal in our DFT code (5 atoms): 6 s on 16 vCPUs (AMD EPYC).", "r²SCAN+rVV10 relaxation of a slab in our DFT code, 3 runs (30 to 66 atoms): 45 to 190 s each on 16 vCPUs (Intel Xeon).", "r²SCAN+rVV10 single point of a slab in our DFT code, 3 runs (30 to 66 atoms): 35 to 154 s each on 16 vCPUs (Intel Xeon).", "HSE06 band edges of Sr₃BiN, at listed points and over the zone, in our DFT code (5 atoms): 8 s on 16 vCPUs (AMD EPYC).", "HSE06 band edges of Sr₃BiN over the zone, without and with spin–orbit coupling, each started from r²SCAN, in our DFT code (5 atoms): 65 s on 16 vCPUs (Intel Xeon)."]}